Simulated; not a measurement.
{"formula": "Ru2AuAl3", "space_group": "Cmmm", "property": "plasma frequency and Fermi velocity", "method": {"name": "r²SCAN", "program": "The DFT code and BoltzTraP2 26.3.1", "known_error": "In our tests on 28 metals, its plasma frequencies missed the measured ones by 13% in the median and were mostly too high, most of all in the magnets Fe and FeSn, at 1.7 and 2.6 times the measured."}, "notes": ["BoltzTraP2 interpolated the bands from 1035 irreducible k-points. The sums over the Fermi surface are at 300 K, without spin–orbit coupling. The plasma frequency is Drude's, unscreened. All electrons are taken to have one mean free path λ, which isn't calculated. Correlations that make electrons heavier are left out."], "caution": "The crystal's structure or ground state is in some doubt; see the notes after the results.", "values": {"plasma_frequency_eV": 4.17, "rms_fermi_velocity_1e5_m_per_s": 7.34, "resistivity_times_mean_free_path_1e-16_ohm_m2": 22.9, "lowest_plasma_frequency_eV": 3.85, "highest_plasma_frequency_eV": 4.43, "resistivity_times_mean_free_path_along_best_axis_1e-16_ohm_m2": 19.6, "resistivity_times_mean_free_path_along_worst_axis_1e-16_ohm_m2": 25.5}, "structure": {"cell": {"a": 4.208, "b": 12.739, "c": 3.108}, "sites": [["Ru", "4i", 0, 0.3397, 0], ["Au", "2a", 0, 0, 0], ["Al", "2c", 0.5, 0, 0.5], ["Al", "4j", 0, 0.179, 0.5]], "relaxed_in": "r²SCAN", "starting_structure": "a guess, made by putting other elements into another crystal's structure, and relaxing or resizing it with learned potentials"}, "ground_state": {"method": "r²SCAN", "program": "dft", "energy_above_hull_meV_per_atom": 0, "magnetic_order": "none"}, "notes_on_the_results": {"notes": ["The plasma frequency is 4.43 eV along a, 4.20 along b and 3.85 along c, with a root mean square of 4.17. On their own k-mesh, these sums have 0.17 states per eV and atom at the Fermi level.", "The resistivity times λ is 19.6 × 10⁻¹⁶ Ω m² along a, 24.7 along b and 25.5 along c, with a harmonic mean of 22.9.", "The remaining notes are on the crystal's structure and ground state.", "Learned potentials relaxed some other structures of this formula and put them higher, and DFT didn't calculate them, so one may still be lower."]}, "run_times": {"this_property": ["r²SCAN single point with band energies, 3 runs (6 atoms, 560 k-points): from 14 s (bands at 152 k-points) to 25 s (bands at 320 k-points) on 4 vCPUs (AMD EPYC), summing to 56 s.", "r²SCAN single point with band energies, 2 runs (6 atoms, 560 k-points): 8 s (bands at 399 k-points) and 11 s (bands at 1,035 k-points) on 16 vCPUs (AMD EPYC).", "BoltzTraP2, band interpolation and Boltzmann transport, 3 runs (6 atoms, 4 bands): from 8 s (152 irreducible k-points) to 11 s (1,035 irreducible k-points) on 4 vCPUs (Intel Xeon), summing to 27 s.", "Together these used 11 vCPU-minutes."]}}